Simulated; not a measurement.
{"series": "Paramagnetic interstitials in SiGe, ordered as zinc blende (the real alloy is random), at the charge -1", "what_changes": "what is there (a small v is a vacancy)", "about": "These values are gathered from the members' own records, and the series may have further members that aren't given here. A pair of members is compared in the methods that have both. The methods disagree on it if two put it in opposite orders, each by more than any stated margin, and it's otherwise too close to tell if one is within that margin. Signs are counted likewise. A percentage is null where the mean size is within the margin. Agreement between methods doesn't show that they're right.", "quantities": [{"quantity": "the principal hyperfine coupling of ⁷³Ge, for the shell and along the axis where it's largest in HSE06, in MHz", "methods_and_checks": ["These are calculated by DFT in VASP, in HSE06, a dielectric-dependent PBE0, r²SCAN and PBEsol, all at HSE06's static structure, with no spin–orbit coupling. Even in the hybrids, a small isotropic part can be off by tens of per cent or more for that reason, as each record's tests on radicals show. Each cell has one k-point. For the same spin density a coupling goes as 1/S. Against measured couplings, HSE06's median error in size was 7% for nuclei other than transition-metal guests' own, which passed our check, and 39% for those, which missed it: d³ and d⁵ ions were too small, and the d⁷ and d⁸ ions of Co, Ni and Cu too large."], "members": [{"member": "C_i, S = 1/2", "note": "In PBEsol this coupling differs between the one k-point and a mesh by 13% of the larger.", "HSE06": -94.2, "DD-PBE0": -76.1, "r²SCAN": -91.7, "PBEsol": -61.7}, {"member": "Si_i, S = 1/2", "note": "its spin is spread widely; perhaps not the lowest state. In PBEsol this coupling differs between the one k-point and a mesh by 13% of the larger.", "HSE06": -16.4, "DD-PBE0": -12.9, "r²SCAN": -16.4, "PBEsol": -11.9}], "agreement": {"margin": 1.0, "all methods": {"on_each_member's_sign": {"agree": 2, "disagree": 0}, "on_each_pair's_order": {"agree": 1, "disagree": 0}}, "DD-PBE0 against HSE06": {"on_each_member's_sign": {"agree": 2, "disagree": 0}, "on_each_pair's_order": {"agree": 1, "disagree": 0}, "mean_difference": 10.8, "mean_absolute_difference_as_percent_of_the_mean_size": 19.5, "mean_absolute_difference_in_changes_between_members_as_percent_of_their_mean_size": 18.8}, "r²SCAN against HSE06": {"on_each_member's_sign": {"agree": 2, "disagree": 0}, "on_each_pair's_order": {"agree": 1, "disagree": 0}, "mean_difference": 1.25, "mean_absolute_difference_as_percent_of_the_mean_size": 2.3, "mean_absolute_difference_in_changes_between_members_as_percent_of_their_mean_size": 3.2}, "PBEsol against HSE06": {"on_each_member's_sign": {"agree": 2, "disagree": 0}, "on_each_pair's_order": {"agree": 1, "disagree": 0}, "mean_difference": 18.5, "mean_absolute_difference_as_percent_of_the_mean_size": 33.5, "mean_absolute_difference_in_changes_between_members_as_percent_of_their_mean_size": 36.0}}}, {"quantity": "the principal hyperfine coupling of ²⁹Si, for the shell and along the axis where it's largest in HSE06, in MHz", "methods_and_checks": ["These are calculated by DFT in VASP, in HSE06, a dielectric-dependent PBE0, r²SCAN and PBEsol, all at HSE06's static structure, with no spin–orbit coupling. Even in the hybrids, a small isotropic part can be off by tens of per cent or more for that reason, as each record's tests on radicals show. Each cell has one k-point. For the same spin density a coupling goes as 1/S. Against measured couplings, HSE06's median error in size was 7% for nuclei other than transition-metal guests' own, which passed our check, and 39% for those, which missed it: d³ and d⁵ ions were too small, and the d⁷ and d⁸ ions of Co, Ni and Cu too large."], "members": [{"member": "C_i, S = 1/2", "note": "In PBEsol this coupling differs between the one k-point and a mesh by 22% of the larger.", "HSE06": -85.3, "DD-PBE0": -82.3, "r²SCAN": -90.9, "PBEsol": -76.5}, {"member": "Si_i, S = 1/2", "note": "its spin is spread widely; perhaps not the lowest state", "HSE06": -130.0, "DD-PBE0": -121.0, "r²SCAN": -130.0, "PBEsol": -111.0}], "agreement": {"margin": 1.0, "all methods": {"on_each_member's_sign": {"agree": 2, "disagree": 0}, "on_each_pair's_order": {"agree": 1, "disagree": 0}}, "DD-PBE0 against HSE06": {"on_each_member's_sign": {"agree": 2, "disagree": 0}, "on_each_pair's_order": {"agree": 1, "disagree": 0}, "mean_difference": 6.0, "mean_absolute_difference_as_percent_of_the_mean_size": 5.6, "mean_absolute_difference_in_changes_between_members_as_percent_of_their_mean_size": 13.4}, "r²SCAN against HSE06": {"on_each_member's_sign": {"agree": 2, "disagree": 0}, "on_each_pair's_order": {"agree": 1, "disagree": 0}, "mean_difference": -2.8, "mean_absolute_difference_as_percent_of_the_mean_size": 2.6, "mean_absolute_difference_in_changes_between_members_as_percent_of_their_mean_size": 12.5}, "PBEsol against HSE06": {"on_each_member's_sign": {"agree": 2, "disagree": 0}, "on_each_pair's_order": {"agree": 1, "disagree": 0}, "mean_difference": 13.9, "mean_absolute_difference_as_percent_of_the_mean_size": 12.9, "mean_absolute_difference_in_changes_between_members_as_percent_of_their_mean_size": 22.8}}}]}